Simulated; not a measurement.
{"series": "Defects on a site of Se in zinc-blende ZnSe, at the charge +1", "what_changes": "the guest", "about": "These values are gathered from the members' own records, and the series may have further members that aren't given here. A pair of members is compared in the methods that have both. The methods disagree on it if two put it in opposite orders, each by more than any stated margin, and it's otherwise too close to tell if one is within that margin. Signs are counted likewise. A percentage is null where the mean size is within the margin. Agreement between methods doesn't show that they're right.", "quantities": [{"quantity": "the relaxation volume with the Fermi level tied to the conduction band's edge, in Å³", "methods_and_checks": ["Plane-wave PAW DFT, from supercells' stresses, with each method on its own lattice. Against measurements, and as a share of their mean size, HSE06 missed the volumes of 12 dopants in Si, Ge, GaAs and diamond by 20% on average, the pressure shifts of 16 levels in Si, Ge, GaAs and InP by 19%, and the traceless dipoles of 6 defects in Si and diamond by 26%, with every clear sign right. Most of those levels' shifts are largely the band's own. No other host was checked, and so no oxide or nitride."], "members": [{"member": "As on a site of Se", "HSE06": 31.5, "DD-r²SCAN": 29.5, "r²SCAN": 28.5}, {"member": "Cl on a site of Se", "HSE06": 17.2, "DD-r²SCAN": 16.2, "r²SCAN": 15.8}, {"member": "P on a site of Se", "HSE06": 28.3, "DD-r²SCAN": 26.6, "r²SCAN": 25.6, "HSEsol": 26.0}], "agreement": {"margin": 0.7, "all methods": {"on_each_member's_sign": {"agree": 3, "disagree": 0}, "on_each_pair's_order": {"agree": 3, "disagree": 0}}, "DD-r²SCAN against HSE06": {"on_each_member's_sign": {"agree": 3, "disagree": 0}, "on_each_pair's_order": {"agree": 3, "disagree": 0}, "mean_difference": -1.57, "mean_absolute_difference_as_percent_of_the_mean_size": 6.1, "mean_absolute_difference_in_changes_between_members_as_percent_of_their_mean_size": 7.0}, "r²SCAN against HSE06": {"on_each_member's_sign": {"agree": 3, "disagree": 0}, "on_each_pair's_order": {"agree": 3, "disagree": 0}, "mean_difference": -2.37, "mean_absolute_difference_as_percent_of_the_mean_size": 9.2, "mean_absolute_difference_in_changes_between_members_as_percent_of_their_mean_size": 11.2}}}]}